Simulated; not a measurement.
{"property": "segregation of a dopant, solute or vacancy to a planar fault", "host": "Ta", "host_structure": "bcc", "fault": "top of the slip by 1/2[1 -1 1] on (1 1 0)", "guest": "Ir on a site of Ta", "series": ["Guests on sites of Ta at the top of the slip by 1/2[1 -1 1] on (1 1 0) in bcc Ta"], "definition": "A segregation energy is that of the cell with the guest at a site, less that with it at the reference, 10.6 Å from the fault's middle. A negative one means that the fault binds the guest. The crystal has slipped by 0.50 of the vector, where its energy is highest, so a negative one lowers the barrier to slip.", "method": "r²SCAN, with plane waves and PAW, in a fixed periodic cell of 108 sites, in which the faults lie 21 Å apart and the guest 9.3 Å from its images. The learned potential PET-MAD, which knows no charge, relaxed 15 starts, with the guest or its neighbours pushed off each site. r²SCAN relaxed every atom, from each ideal site, keeping each start's symmetry, with each atomic plane's centre held sideways. The plane waves faded out smoothly about a cutoff of 570 eV, with Gaussian smearing of 0.2 eV, and energies are taken to zero width. It was relaxed on 4×3×1 k-points, and its energy is on 7×6×2 (generalised). The DFT code's search for lower electronic states ran on each final structure, on the coarser mesh, and included magnetic ones. PBEsol and RPBE repeated the main sites as single points on r²SCAN's structures, at 330 and 330 eV. The structures were scaled by 0.993 for PBEsol and 1.010 for RPBE, which brings the pure host to that functional's own volume. There is no spin–orbit coupling, and no vibration or temperature. Neighbours are listed out to 3.49 Å, or to 1.22 times the nearest one's distance if that is more.", "known_errors": "These segregation energies haven't been checked against measurements. Wider or longer cells, or denser k-meshes, moved the energies of ten substitutional solutes in nonmagnetic elemental metals by 0.005 eV (5%) on average, and at most by 0.02. Larger cells weren't tried in compounds. A search with three times the starts and no symmetry changed one of 13 cases drawn at random, none of them an interstitial, by over 0.01 eV. That was Ni in TiN, by 0.06, which can leave its site in several directions. A metal's expansion is an estimate, corrected by the finer mesh's stress and a guessed stiffness, and can differ by 0.05 Å from its relaxed structure's.", "segregation_energy_on_the_site_nearest_the_fault's_middle_eV": {"r2SCAN": 0.25, "PBEsol": 0.278, "RPBE": 0.218}, "agreement": "The methods agree on the sign. They span 0.06, or 24% of their mean size.", "lowest_site_near_the_fault": {"height_ang": -5.91, "segregation_energy_eV": {"r2SCAN": 0.022, "PBEsol": 0.021, "RPBE": 0.02}}, "sites": [{"height_ang": -1.24, "segregation_energy_eV": {"r2SCAN": 0.25, "PBEsol": 0.278, "RPBE": 0.218}, "r2SCAN": {"without_the_guest": {"neighbours_ang": "6 Ta at 2.863, 2 Ta at 2.870, 2 Ta at 3.305, 2 Ta at 3.312", "bader_charge_e": -0.02}, "neighbours_ang": "1 Ta at 2.714, 1 Ta at 2.719, 2 Ta at 2.737, 1 Ta at 2.856, 1 Ta at 2.862, 2 Ta at 2.889, 2 Ta at 3.256, 1 Ta at 3.327, 1 Ta at 3.335", "move_off_the_site_ang": 0.14, "bader_charge_e": -1.96, "segregation_on_the_coarser_mesh_eV": 0.268}}, {"height_ang": -3.59, "segregation_energy_eV": {"r2SCAN": 0.201, "PBEsol": 0.195, "RPBE": 0.174}, "r2SCAN": {"without_the_guest": {"neighbours_ang": "2 Ta at 2.848, 4 Ta at 2.862, 2 Ta at 2.870, 2 Ta at 3.292, 2 Ta at 3.305, 2 Ta at 3.312", "bader_charge_e": 0.02}, "neighbours_ang": "2 Ta at 2.792, 1 Ta at 2.818, 1 Ta at 2.824, 2 Ta at 2.833, 2 Ta at 2.851, 2 Ta at 3.295, 2 Ta at 3.328, 1 Ta at 3.341, 1 Ta at 3.346", "move_off_the_site_ang": 0.03, "bader_charge_e": -1.95, "segregation_on_the_coarser_mesh_eV": 0.211}}, {"height_ang": -5.91, "segregation_energy_eV": {"r2SCAN": 0.022, "PBEsol": 0.021, "RPBE": 0.02}, "r2SCAN": {"without_the_guest": {"neighbours_ang": "2 Ta at 2.848, 4 Ta at 2.862, 2 Ta at 2.867, 2 Ta at 3.292, 4 Ta at 3.307", "bader_charge_e": 0.01}, "neighbours_ang": "2 Ta at 2.809, 3 Ta at 2.823, 3 Ta at 2.827, 2 Ta at 3.312, 2 Ta at 3.322, 2 Ta at 3.330", "move_off_the_site_ang": 0.01, "bader_charge_e": -1.98, "segregation_on_the_coarser_mesh_eV": 0.035}}, {"height_ang": -8.25, "segregation_energy_eV": {"r2SCAN": -0.003}, "r2SCAN": {"without_the_guest": {"neighbours_ang": "6 Ta at 2.862, 2 Ta at 2.867, 6 Ta at 3.306", "bader_charge_e": 0.0}, "neighbours_ang": "7 Ta at 2.822, 1 Ta at 2.825, 4 Ta at 3.325, 2 Ta at 3.331", "move_off_the_site_ang": 0.0, "bader_charge_e": -1.98, "segregation_on_the_coarser_mesh_eV": 0.016}}, {"height_ang": -10.59, "role": "the reference", "stands_at_eV": 0.0, "r2SCAN": {"without_the_guest": {"neighbours_ang": "8 Ta at 2.862, 6 Ta at 3.305", "bader_charge_e": 0.0}, "neighbours_ang": "8 Ta at 2.821, 6 Ta at 3.327", "move_off_the_site_ang": 0.0, "bader_charge_e": -1.98}}], "change_in_the_fault's_energy_for_each_percent_of_those_sites_mJ_per_m2": {"about": "It's an estimate for dilute guests spread at random, with no segregation. One part sums the energies on the 6 atomic planes of Ta nearest the fault, and is uncertain by about 0.6, from the reference alone. The other is from the fault's own stress, as each per cent changes the lattice by −0.102%, taken as alike along all axes.", "r2SCAN": 18.4, "its_parts": {"from_the_sites": 19.6, "from_the_lattice": -1.2}}, "relaxation_volume_at_the_reference_from_the_cell's_pressure_r2SCAN_ang3": -5.6, "clean_fault_r2SCAN": {"energy_mJ_per_m2": 765, "expansion_along_the_normal_ang": 0.14, "volume_for_each_site_ang3": 18.17}, "perfect_crystal_r2SCAN": {"space_group": "Im-3m (229)", "unstrained_cell_to_which_the_indices_refer": {"a_ang": 3.305, "b_ang": 3.305, "c_ang": 3.305, "alpha": 90.0, "beta": 90.0, "gamma": 90.0}, "bulk_modulus_at_fixed_shape_and_sites_GPa": 200}, "structures_r2SCAN": {"about": "The atoms are those nearest the guest, in Å from it, with z along the fault's normal.", "cell_ang": [[7.633, -5.397, 0.0], [1.908, 10.794, 0.0], [-1.431, 0.0, 21.175]], "at_a_height_of_-1.24_ang": ["Ir 0.000 0.000 0.000", "Ta -0.926 2.546 0.162", "Ta 0.917 -2.554 0.160", "Ta 0.953 1.328 -2.194", "Ta -0.958 -1.334 -2.190", "Ta 2.854 0.012 0.097", "Ta -2.860 -0.021 0.097", "Ta -1.386 -0.016 2.532", "Ta 1.382 0.009 2.538", "Ta -1.933 1.362 -2.239", "Ta 1.929 -1.369 -2.240", "Ta 1.919 2.713 0.164", "Ta -1.926 -2.717 0.166", "Ta 0.479 2.753 2.649", "Ta -0.485 -2.770 2.651", "Ta 2.371 -2.714 2.605", "Ta -2.380 2.716 2.606", "Ta -0.001 -0.004 -4.525", "Ta -0.002 4.025 -2.178", "Ta -0.004 -4.030 -2.176", "Ta 3.816 1.347 -2.191", "Ta -3.823 -1.354 -2.190", "Ta -3.820 2.694 0.144", "Ta -4.250 -0.002 2.612", "Ta 3.334 2.688 2.632", "Ta -3.342 -2.694 2.631", "Ta -0.485 1.339 4.942", "Ta 0.480 -1.348 4.943"], "at_the_reference": ["Ir 0.000 0.000 0.000", "Ta 0.942 1.332 2.301", "Ta 0.942 1.333 -2.300", "Ta -0.942 -1.333 2.300", "Ta -0.942 -1.332 -2.301", "Ta 2.822 -0.005 -0.001", "Ta -2.822 0.005 0.001", "Ta -0.944 2.662 0.000", "Ta 0.944 -2.662 0.000", "Ta -1.921 1.359 2.350", "Ta -1.921 1.359 -2.350", "Ta 1.921 -1.359 2.350", "Ta 1.921 -1.359 -2.350", "Ta 1.923 2.718 0.000", "Ta -1.923 -2.718 0.000", "Ta 0.000 0.000 -4.656", "Ta 0.000 0.000 4.656", "Ta 3.806 1.343 2.322", "Ta -3.806 -1.343 -2.322", "Ta -0.003 4.037 2.323", "Ta -0.003 4.037 -2.323", "Ta 3.807 1.344 -2.323", "Ta -3.807 -1.344 2.323", "Ta 0.003 -4.037 2.323", "Ta 0.003 -4.037 -2.323", "Ta 3.816 -2.699 0.000"]}, "run_times": ["r²SCAN relaxation of the perfect crystal, in the DFT code (1 atoms): 18 s on 8 vCPUs (AMD EPYC).", "r²SCAN single points of the perfect crystal, in the DFT code (9 atoms): 131 s on 8 vCPUs (AMD EPYC).", "r²SCAN relaxations and single points along a slip, in the DFT code (9 atoms): 742 s on 16 vCPUs (AMD EPYC).", "a search of a guest's sites and forms on the learned potential PET-MAD (108 atoms): 39 s on 16 vCPUs (AMD EPYC).", "r²SCAN runs of the wide cell without a guest, in the DFT code, 2 runs (108 atoms): 682 to 974 s each on 16 vCPUs (AMD EPYC).", "r²SCAN relaxation and single point of a guest at one site, in the DFT code, 4 runs (108 atoms): 2,024 to 2,938 s each on 32 vCPUs (AMD EPYC, AMD EPYC 9755, Intel Xeon).", "r²SCAN relaxation and single point of a guest at one site, in the DFT code (108 atoms): 109 s on one H100.", "PBEsol search for the perfect crystal's volume, in the DFT code (1 atoms): 7 s on 8 vCPUs (AMD EPYC).", "PBEsol single points on r²SCAN's structures, in the DFT code, 4 runs (108 atoms): 1,086 to 1,605 s each on 16 vCPUs (Intel Xeon 6975P-C, Intel Xeon Platinum 8488C).", "RPBE search for the perfect crystal's volume, in the DFT code (1 atoms): 6 s on 8 vCPUs (AMD EPYC).", "RPBE single points on r²SCAN's structures, in the DFT code, 4 runs (108 atoms): 1,156 to 1,345 s each on 16 vCPUs (Intel Xeon 6975P-C)."]}